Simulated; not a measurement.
{"material": "R-3m NaScO₂(0001) on I4₁/amd SrCu₂O₂(100)", "family": "junctions of semiconductors and insulators", "design": {"substrate": "SrCu2O2", "film": "NaScO2", "fit": 1}, "method": "One abrupt interface between two stoichiometric slabs in vacuum, at 0 K, with the film strained to the substrate. Indices are on the axes of each space group's standard setting. Each crystal was relaxed beforehand in r²SCAN+rVV10 in VASP. The learned potential PET-MAD ranked its faces and endings, and with D3 chose the arrangement, and but for magnetic metals and some other magnets set the film's thinning and inner displacements and each slab's far face, which DFT holds as they are. r²SCAN+rVV10 in our DFT code (PAW, 480 eV, dipole correction) relaxed up to 6 Å on each side of the interface, and the same atoms of each slab alone, for up to three pairs of endings. The values are those of the pair with the highest work of separation less the cost of its two cuts, which is the potential's less what the bare slabs gain in DFT. Band edges are those of the unstrained bulk crystals in HSE06, plus any spin–orbit shift from r²SCAN in VASP, lined up by the atoms' potentials in each slab's middle, and followed to the interface along any field there.", "check_against_measurements": {"summary": "The valence offsets were compared with published measurements on 103 pairs, whatever face was measured, and the conduction offsets on 40, many of them derived from measured gaps. They were 0.91 and 0.93 eV off (root mean square). Half of the valence offsets were within 0.38 eV, but 19 missed by over 1 eV, and the worst by 3.9 eV. Sorted afterwards, those with a face that is said to be made neutral by a partly filled plane, or with a warning of a field, did no better than predicting no change, and those with a gap of over 6 eV were about 1.2 eV off. The work and the dipole are unchecked. About a fifth of the library was added after this comparison: most of its magnets, ordered alloys and semimetals, every crystal of over 24 atoms, and those with Pr, Nd or a noble gas.", "properties": {"valence offset": {"bar": "missed, with a mean error in a change of 0.92 eV, against a bar of 0.35 and 1.76 for predicting no change", "least_change_taken_as_resolved": "0.95 eV"}, "conduction offset": {"bar": "missed, with a mean error in a change of 0.70 eV, against a bar of 0.35 and 1.42 for predicting no change", "least_change_taken_as_resolved": "0.95 eV"}}}, "known_limit": "Our DFT code often warns that a k-mesh, which is shifted off Γ, lacks the crystal's symmetry. For 107 bulk crystals with that warning, the HSE06 gaps were within 0.1 eV of VASP's. Its effect on the slabs is untested.", "warnings": ["Nothing tests how far the two crystals would react in time, or whether this interface could be grown. Other faces, endings or oxygen contents can give very different values."], "caution": "Some of these results are doubtful; see the notes after them.", "substrate": {"formula": "SrCu2O2", "space_group": "I4_1/amd", "lattice_lengths_A": [5.418, 5.418, 9.833], "face": "(100)", "cells_in_the_ending": 1, "outer_planes_before_relaxing": "Cu, Sr₂Cu₂O₄ at 1.4 Å, Cu₂ at 2.7 Å (the cut goes through a plane of Cu₂, and leaves it partly filled, with Cu)", "on_the_relaxed_bare_face": "each element's outermost atom lies at a depth of 0.0 Å for Cu, 0.4 Å for O and 0.5 Å for Sr", "hse06_gap_eV": 3.09, "r2scan_rvv10_gap_without_spin_orbit_coupling_eV": 2.03, "spin_orbit_coupling_included": true, "bare_ionisation_energy_eV": 4.73, "bare_electron_affinity_eV": 1.64}, "film": {"formula": "NaScO2", "space_group": "R-3m", "lattice_lengths_A": [3.155, 3.155, 16.061], "face": "(0001)", "cells_in_the_ending": 2, "outer_planes_before_relaxing": "Na, O₂ at 1.6 Å, Sc₂ at 2.7 Å", "on_the_relaxed_bare_face": "each element's outermost atom lies at a depth of 0.0 Å for Na, 1.2 Å for O and 2.3 Å for Sc", "note": "The lattice lengths are the unstrained crystal's, and the bare levels the strained film's.", "hse06_gap_eV": 5.79, "r2scan_rvv10_gap_without_spin_orbit_coupling_eV": 4.54, "spin_orbit_coupling_included": false, "bare_ionisation_energy_eV": 3.11, "bare_electron_affinity_eV": -2.68}, "fit": "6 cells of NaScO₂(0001) on 1 of SrCu₂O₂(100), with [1-100] along [010], in 53.3 Å² and 166 atoms; the film is strained by +3.9% and −0.9% in the plane and −0.5% along its normal", "values": {"valence_offset_eV": -2.17, "conduction_offset_eV": 0.52, "work_of_separation_J_per_m2": 1.14, "shortest_distance_across_A": 1.89, "interface_dipole_eV": -3.8, "alignment": "straddling (type I), with the lower conduction edge in SrCu₂O₂ and the higher valence edge in SrCu₂O₂"}, "standard_errors": {"valence_offset_eV": 0.09, "conduction_offset_eV": 0.09, "interface_dipole_eV": 0.09}, "definitions": {"valence_offset_eV": "The film's valence edge less the substrate's.", "conduction_offset_eV": "The film's conduction edge less the substrate's.", "work_of_separation_J_per_m2": "The energy to part the interface into two relaxed slabs, with the film still strained.", "shortest_distance_across_A": "The shortest distance between an atom of the substrate and one of the film.", "interface_dipole_eV": "How far joining raises the film's levels against the substrate's, from where a common vacuum level puts them.", "standard_errors": "Rough allowances for tied endings, a field in a slab, charge in r²SCAN's bands or a semimetal's gap on the k-mesh. They aren't statistical, and leave out the method's own error."}, "search": ["the learned potential PET-MAD, with D3's dispersion, relaxed 32 placings, and has a work of separation of 1.25 J/m² for this one", "SrCu₂O₂ ends, before relaxing and in one cell of its face, in Cu, Sr₂Cu₂O₄ at 1.4 Å, Cu₂ at 2.7 Å (the cut goes through a plane of Cu₂, and leaves it partly filled, with Cu)", "NaScO₂(0001) is made neutral by a partly filled outer plane, and ends, before relaxing and in 2 cells of its face, in Na, O₂ at 1.6 Å, Sc₂ at 2.7 Å"], "other_endings": [], "bonding": "shortest distance across 1.89 Å (O–Cu, the film's atom first); contacts within 1.17 times their covalent radii and 0.7 Å of both atoms' shortest: O–Cu 1.9 per nm² at 1.89 Å, Na–O 5.6 per nm² at 2.15–2.47 Å, Na–Cu 7.5 per nm² at 2.79–3.09 Å, Na–Sr 1.9 per nm² at 2.85 Å, O–Sr 3.8 per nm² at 2.86–2.93 Å", "structure": {"cell_A": [[5.418, 0.0, 0.0], [0.0, 9.833, 0.0], [0.0, 0.0, 53.76]], "symbols": "Cu Sr Sr Cu Cu O O O O Cu Cu Sr Sr Cu Cu O O O O Cu Cu Sr Sr Cu Cu O O O O Cu Cu Sr Sr Cu Cu O O O O Cu Cu Sr Sr Cu Cu O O O O Cu Cu Sr Sr Cu Cu O O O O Cu Cu Sr Sr Cu Cu O O O O Cu Na O O Sc Sc O O Na Na O O Sc Sc O O Na Na O O Sc Sc O O Na Na O O Sc Sc O O Na Na O O Sc Sc O O Na Na O O Sc Sc O O Na Na O O Sc Sc O O Na Na O O Sc Sc O O Na Na O O Sc Sc O O Na Na O O Sc Sc O O Na Na O O Sc Sc O O Na Na O O Sc Sc O O Na", "substrate_atoms": 70, "positions_from_the_learned_potential_A": [[5.42, 0.55, 7.09], [2.71, 2.34, 7.68], [0.0, 4.89, 7.65], [1.36, 8.48, 7.62], [4.05, 8.47, 7.62], [5.42, 2.39, 7.55], [2.7, 4.7, 7.69], [2.71, 9.7, 7.8], [5.42, 7.28, 7.79], [2.71, 5.97, 8.96], [0.0, 1.54, 9.26], [5.42, 7.35, 10.34], [2.71, 9.76, 10.37], [4.06, 3.64, 10.34], [1.36, 3.64, 10.34], [2.71, 7.28, 10.29], [5.42, 0.03, 10.39], [0.0, 4.89, 10.38], [2.71, 2.39, 10.35], [0.0, 1.19, 11.78], [2.71, 6.1, 11.69], [2.71, 2.46, 13.08], [5.42, 4.92, 13.08], [1.35, 8.6, 13.08], [4.06, 8.6, 13.08], [0.0, 2.47, 13.08], [2.71, 4.9, 13.08], [2.71, 0.01, 13.08], [5.42, 7.36, 13.08], [2.71, 6.15, 14.44], [0.0, 1.23, 14.44], [0.0, 7.37, 15.79], [2.71, 0.0, 15.79], [4.06, 3.69, 15.79], [1.35, 3.69, 15.79], [2.71, 7.39, 15.79], [5.42, 9.82, 15.79], [0.0, 4.93, 15.79], [2.71, 2.44, 15.79], [0.0, 1.23, 17.15], [2.71, 6.15, 17.15], [2.71, 2.46, 18.5], [0.0, 4.92, 18.5], [1.35, 8.6, 18.5], [4.06, 8.6, 18.5], [0.0, 2.47, 18.5], [2.71, 4.9, 18.5], [2.71, 0.01, 18.5], [5.42, 7.36, 18.5], [2.72, 6.05, 19.96], [0.01, 1.3, 19.94], [0.01, 7.3, 21.36], [2.71, 9.75, 21.15], [4.06, 3.76, 21.13], [1.36, 3.75, 21.13], [2.73, 7.23, 21.37], [0.02, 0.08, 21.32], [0.0, 4.94, 20.98], [2.71, 2.47, 21.11], [5.42, 1.23, 22.78], [2.69, 5.98, 22.76], [2.74, 2.59, 23.52], [0.13, 5.2, 24.98], [1.32, 8.76, 23.91], [4.12, 8.73, 23.86], [5.33, 2.52, 24.15], [2.58, 4.97, 24.28], [2.74, 0.1, 23.67], [0.01, 7.46, 23.92], [0.35, 1.5, 25.62], [3.77, 8.73, 46.67], [0.08, 8.73, 45.27], [2.88, 7.09, 45.38], [1.91, 8.72, 44.31], [4.66, 7.09, 44.21], [3.71, 8.72, 43.15], [1.05, 7.09, 43.18], [2.82, 7.09, 41.62], [0.13, 8.73, 41.61], [4.62, 7.09, 40.04], [1.91, 8.72, 40.04], [1.01, 7.09, 38.95], [3.72, 8.72, 38.95], [2.82, 7.09, 37.85], [0.11, 8.72, 37.85], [1.92, 8.72, 36.28], [4.63, 7.09, 36.28], [3.72, 8.72, 34.72], [1.01, 7.09, 34.72], [0.11, 8.72, 33.62], [2.82, 7.09, 33.62], [1.92, 8.72, 32.52], [4.63, 7.09, 32.52], [1.0, 7.09, 30.98], [3.71, 8.71, 30.96], [2.81, 7.09, 29.41], [0.1, 8.74, 29.37], [4.63, 7.09, 28.26], [1.89, 8.67, 28.31], [1.05, 7.01, 27.25], [3.68, 8.7, 27.28], [2.8, 6.99, 25.7], [3.77, 2.17, 46.67], [0.08, 2.17, 45.27], [2.88, 0.53, 45.38], [1.91, 2.17, 44.31], [4.66, 0.53, 44.21], [3.71, 2.17, 43.15], [1.05, 0.53, 43.18], [2.82, 0.53, 41.62], [0.13, 2.17, 41.61], [4.62, 0.53, 40.04], [1.91, 2.17, 40.04], [1.01, 0.53, 38.95], [3.72, 2.17, 38.95], [2.82, 0.53, 37.85], [0.11, 2.17, 37.85], [1.92, 2.17, 36.28], [4.63, 0.53, 36.28], [3.72, 2.17, 34.72], [1.01, 0.53, 34.72], [0.11, 2.17, 33.62], [2.82, 0.53, 33.62], [1.92, 2.17, 32.52], [4.63, 0.53, 32.52], [1.0, 0.52, 30.97], [3.72, 2.16, 30.98], [2.77, 0.53, 29.38], [0.09, 2.16, 29.41], [4.59, 0.51, 28.31], [1.9, 2.18, 28.36], [0.98, 0.6, 27.16], [3.68, 2.15, 27.27], [2.93, 0.41, 25.88], [3.77, 5.45, 46.67], [0.08, 5.45, 45.27], [2.88, 3.81, 45.38], [1.91, 5.45, 44.31], [4.66, 3.81, 44.21], [3.71, 5.45, 43.15], [1.05, 3.81, 43.18], [2.82, 3.81, 41.62], [0.13, 5.45, 41.61], [4.62, 3.81, 40.04], [1.91, 5.45, 40.04], [1.01, 3.81, 38.95], [3.72, 5.45, 38.95], [2.82, 3.81, 37.85], [0.11, 5.45, 37.85], [1.92, 5.45, 36.28], [4.63, 3.81, 36.28], [3.72, 5.45, 34.72], [1.01, 3.81, 34.72], [0.11, 5.45, 33.62], [2.82, 3.81, 33.62], [1.92, 5.45, 32.52], [4.63, 3.81, 32.52], [1.01, 3.81, 31.0], [3.73, 5.46, 30.99], [2.81, 3.8, 29.42], [0.1, 5.44, 29.44], [4.65, 3.81, 28.37], [1.9, 5.46, 28.38], [1.0, 3.88, 27.26], [3.78, 5.45, 27.23], [2.85, 3.82, 26.07]], "relaxed_positions_A": [[5.42, 0.55, 7.09], [2.71, 2.34, 7.68], [0.0, 4.89, 7.65], [1.36, 8.48, 7.62], [4.05, 8.47, 7.62], [5.42, 2.39, 7.55], [2.7, 4.7, 7.69], [2.71, 9.7, 7.8], [5.42, 7.28, 7.79], [2.71, 5.97, 8.96], [0.0, 1.54, 9.26], [5.42, 7.35, 10.34], [2.71, 9.76, 10.37], [4.06, 3.64, 10.34], [1.36, 3.64, 10.34], [2.71, 7.28, 10.29], [5.42, 0.03, 10.39], [0.0, 4.89, 10.38], [2.71, 2.39, 10.35], [0.0, 1.19, 11.78], [2.71, 6.1, 11.69], [2.71, 2.46, 13.08], [5.42, 4.92, 13.08], [1.35, 8.6, 13.08], [4.06, 8.6, 13.08], [0.0, 2.47, 13.08], [2.71, 4.9, 13.08], [2.71, 0.01, 13.08], [5.42, 7.36, 13.08], [2.71, 6.15, 14.44], [0.0, 1.23, 14.44], [0.0, 7.37, 15.79], [2.71, 0.0, 15.79], [4.06, 3.69, 15.79], [1.35, 3.69, 15.79], [2.71, 7.39, 15.79], [5.42, 9.82, 15.79], [0.0, 4.93, 15.79], [2.71, 2.44, 15.79], [0.0, 1.23, 17.15], [2.71, 6.15, 17.15], [2.71, 2.46, 18.5], [0.0, 4.92, 18.5], [1.35, 8.6, 18.5], [4.06, 8.6, 18.5], [0.0, 2.47, 18.5], [2.71, 4.9, 18.5], [2.71, 0.01, 18.5], [5.42, 7.36, 18.5], [2.71, 6.06, 19.94], [0.0, 1.3, 19.94], [0.0, 7.31, 21.33], [2.71, 9.76, 21.13], [4.06, 3.74, 21.12], [1.35, 3.74, 21.12], [2.72, 7.24, 21.36], [0.01, 0.09, 21.33], [-0.0, 4.94, 21.01], [2.71, 2.48, 21.1], [5.4, 1.24, 22.8], [2.68, 6.01, 22.76], [2.71, 2.59, 23.5], [0.11, 5.2, 24.91], [1.31, 8.76, 23.89], [4.11, 8.73, 23.84], [5.35, 2.52, 24.17], [2.59, 4.97, 24.27], [2.72, 0.1, 23.67], [0.0, 7.46, 23.91], [0.38, 1.51, 25.65], [3.77, 8.73, 46.72], [0.08, 8.73, 45.33], [2.88, 7.09, 45.44], [1.91, 8.73, 44.37], [4.66, 7.09, 44.27], [3.72, 8.73, 43.21], [1.06, 7.09, 43.23], [2.83, 7.09, 41.68], [0.13, 8.73, 41.67], [4.63, 7.09, 40.1], [1.92, 8.72, 40.1], [1.02, 7.09, 39.0], [3.73, 8.72, 39.0], [2.83, 7.09, 37.91], [0.12, 8.72, 37.91], [1.92, 8.73, 36.34], [4.63, 7.09, 36.34], [3.72, 8.72, 34.77], [1.01, 7.09, 34.77], [0.12, 8.72, 33.68], [2.82, 7.09, 33.68], [1.92, 8.72, 32.58], [4.63, 7.09, 32.58], [1.0, 7.09, 31.02], [3.72, 8.72, 31.0], [2.82, 7.1, 29.43], [0.1, 8.74, 29.39], [4.64, 7.09, 28.27], [1.9, 8.67, 28.32], [1.05, 7.02, 27.28], [3.68, 8.7, 27.29], [2.79, 6.99, 25.69], [3.77, 2.17, 46.72], [0.08, 2.17, 45.33], [2.88, 0.53, 45.44], [1.91, 2.17, 44.37], [4.66, 0.53, 44.27], [3.72, 2.17, 43.21], [1.06, 0.53, 43.23], [2.83, 0.53, 41.68], [0.13, 2.17, 41.67], [4.63, 0.53, 40.1], [1.92, 2.17, 40.1], [1.02, 0.53, 39.0], [3.73, 2.17, 39.0], [2.83, 0.53, 37.91], [0.12, 2.17, 37.91], [1.92, 2.17, 36.34], [4.63, 0.53, 36.34], [3.72, 2.17, 34.77], [1.01, 0.53, 34.77], [0.12, 2.17, 33.68], [2.82, 0.53, 33.68], [1.92, 2.17, 32.58], [4.63, 0.53, 32.58], [1.01, 0.52, 31.01], [3.73, 2.17, 31.02], [2.78, 0.53, 29.41], [0.09, 2.16, 29.44], [4.6, 0.52, 28.34], [1.9, 2.18, 28.38], [0.99, 0.61, 27.19], [3.69, 2.16, 27.28], [2.96, 0.41, 25.87], [3.77, 5.45, 46.72], [0.08, 5.45, 45.33], [2.88, 3.81, 45.44], [1.91, 5.45, 44.37], [4.66, 3.81, 44.27], [3.72, 5.45, 43.21], [1.06, 3.81, 43.23], [2.83, 3.81, 41.68], [0.13, 5.45, 41.67], [4.63, 3.81, 40.1], [1.92, 5.45, 40.1], [1.02, 3.81, 39.0], [3.73, 5.45, 39.0], [2.83, 3.81, 37.91], [0.12, 5.45, 37.91], [1.92, 5.45, 36.34], [4.63, 3.81, 36.34], [3.72, 5.45, 34.77], [1.01, 3.81, 34.77], [0.12, 5.45, 33.68], [2.82, 3.81, 33.68], [1.92, 5.45, 32.58], [4.63, 3.81, 32.58], [1.02, 3.81, 31.04], [3.73, 5.46, 31.02], [2.82, 3.81, 29.45], [0.1, 5.45, 29.46], [4.65, 3.82, 28.38], [1.9, 5.47, 28.4], [1.01, 3.87, 27.29], [3.77, 5.44, 27.24], [2.84, 3.81, 26.07]], "largest_force_eV_per_A": 0.018}, "notes_on_the_results": {"warnings": ["SrCu₂O₂'s bare levels, and so the dipole, are those of its partly filled plane, and may be far from a real surface's. So may the line-up, where the crystals hardly bond.", "The slab of NaScO₂ carries a field, by which its levels are put 0.58 eV lower at the interface than in its middle. The values are less sure for that.", "Alone, the slab of NaScO₂ has states deep in its gap, as a face that isn't fully reconstructed does. Its bare levels, the dipole and the work may therefore be far from a real surface's, and so may the line-up where the crystals hardly bond."]}, "run_times": ["structure search with the learned potential PET-MAD and D3 (166 atoms): 299 s on 16 vCPUs (AMD EPYC).", "r²SCAN+rVV10 potentials and edges of a bulk crystal in our DFT code, 2 runs (4 to 10 atoms): 4 to 8 s each on 16 vCPUs (AMD EPYC, Intel Xeon).", "HSE06 band edges of a bulk crystal in our DFT code, 2 runs (4 to 10 atoms): 6 to 11 s each on 16 vCPUs (AMD EPYC).", "r²SCAN+rVV10 relaxation of a slab in our DFT code (166 atoms): 2,989 s on 16 vCPUs (AMD EPYC).", "r²SCAN+rVV10 single point of a slab in our DFT code (166 atoms): 801 s on 16 vCPUs (AMD EPYC).", "r²SCAN+rVV10 relaxation of a slab in our DFT code, 2 runs (70 to 96 atoms): 74 to 80 s each on 16 vCPUs (AMD EPYC).", "r²SCAN+rVV10 single point of a slab in our DFT code, 2 runs (70 to 96 atoms): 37 to 54 s each on 16 vCPUs (AMD EPYC)."]}